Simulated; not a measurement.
{"title": "Diffusion of Nb through Ti₃SiC₂, as an interstitial", "series": ["Guests in Ti₃SiC₂, between the sites", "Nb in conducting carbides, between the sites"], "method": "Plane-wave PAW DFT in our DFT code, in a neutral periodic cell of the ideal crystal, of fixed size, at 0 K, with no zero-point energy or spin–orbit coupling. The learned potential PET-OMat-S 1.0 proposed starting structures, and gives none of the values. r²SCAN relaxed them with quicker settings: a 2×2×2 k-mesh, a smearing of 0.2 eV, coarser grids, larger cores for a host's late metals, and plane waves that fade out around 390 eV. r²SCAN's energies are single points at those structures, on a 6×6×4 mesh (interpolated from a coarser one) with that cutoff at 390 eV and a search for lower electronic and magnetic states, and are extrapolated from a smearing of 0.1 eV to none. PBEsol, RPBE and optB86b-vdW gave single points on the coarse mesh, with spin only where r²SCAN has moments and with those structures stretched to each one's own lattice, and take r²SCAN's correction for the mesh.", "search": "The potential found 37 forms and tried 148 paths between them. r²SCAN then made 28 relaxations, screened the saddles that could matter by single points, and made 17 climbing-image elastic bands, from bent starts. No saddle's vibrations were calculated. The search lets the guest push out a host atom that stays near, but adds no other defect to the ideal crystal. This is diffusion through the perfect lattice, while in a real film grain boundaries are often much faster.", "definitions": "The migration barrier is the highest saddle of the lowest path found on which the guest can travel without end, over the defect's lowest form. The highest saddle over the guest's own element is the solution energy plus the barrier. The guest comes from body-centred cubic Nb. The host's formation energy takes its carbon from diamond. A relaxation volume is by how much the defect would swell the crystal at a fixed shape (which the bulk modulus also assumes), and directions are on the conventional cell's three axes.", "known_errors": "Interstitials' barriers in compounds haven't been checked against measurements. In tests, a final mesh 1.6 times as dense moved 9 barriers by 0.01 eV on average (0.4% of their size, and 0.03 eV at most), and 21 vacancies' formation energies by 0.03 eV on average (1.4% of their size, and 0.13 eV at most). Cells of twice the size moved 14 barriers by 0.09 eV on average (3.0% of their size, and 0.39 eV at most), and 12 vacancies' formation energies by 0.07 eV on average (2.3% of their size, and 0.29 eV at most). VASP in our DFT code's place moved 7 barriers by 0.01 eV on average (0.3% of their size, and 0.02 eV at most), and 4 vacancies' formation energies by 0.01 eV on average (0.3% of their size, and 0.02 eV at most). The search can miss a lower path or form. Of 53 routes that a test searched again, twice as hard and with other potentials, 4 ended with a saddle or a resting form over 0.1 eV lower, and 2 with one that much higher, by up to 23% of the barrier. ", "doubts": ["Some of these results are doubtful; see the notes after them."], "host": {"name": "Ti₃SiC₂", "structure": "layered MAX phase", "space_group": "P6_3/mmc (194)", "r²SCAN lattice constants, Å": [3.067, 3.067, 17.681], "r²SCAN bulk modulus, GPa": 193, "supercell": "192 sites, at least 12.27 Å from their images", "formation energy, eV per atom": {"r²SCAN": -0.97, "PBEsol": -0.93, "RPBE": -0.86, "optB86b-vdW": -0.93}, "r²SCAN mean Bader charges, e": {"Ti": 1.62, "Si": -1.04, "C": -1.92}}, "values": {"migration barrier, eV": {"r²SCAN": 0.23, "PBEsol": 0.42, "RPBE": 0.32, "optB86b-vdW": 0.35}, "solution energy, eV": {"r²SCAN": 2.51, "PBEsol": 2.54, "RPBE": 2.47, "optB86b-vdW": 2.64}, "highest saddle over the guest's own element, eV": {"r²SCAN": 2.74, "PBEsol": 2.95, "RPBE": 2.79, "optB86b-vdW": 3.0}, "directions": "That barrier is for travel within the (0 0 1) plane or any equivalent. No way in all three dimensions was established.", "with the guest never resting on a host atom's site": {"lowest such form over the lowest of all, eV": {"r²SCAN": 0.01, "PBEsol": 0.09, "RPBE": 0.04, "optB86b-vdW": 0.05}, "migration barrier from that form, eV": {"r²SCAN": 0.89, "PBEsol": 0.97, "RPBE": 0.88, "optB86b-vdW": 0.98}}, "agreement": "r²SCAN, PBEsol, RPBE and optB86b-vdW put the migration barrier from 0.23 to 0.42 eV, a spread of 83% of r²SCAN's value."}, "rates": {"about": "Each is log₁₀ of a rate in s⁻¹, as ν exp(−E/kT) with that functional's energy. ν is 2.4 THz, the frequency in a sine-shaped well of the limiting hop's r²SCAN height, length and mass. That leaves out the entropy and the number of equivalent hops, which can add two or more decades, and an error of 0.1 eV is 0.75 decades at 400 °C. Where the barrier is under a few kT, this law doesn't hold.", "one interstitial's passages over the highest saddle": {"100 °C": {"r²SCAN": 9.2, "PBEsol": 6.8, "RPBE": 8.0, "optB86b-vdW": 7.6}, "400 °C": {"r²SCAN": 10.6, "PBEsol": 9.3, "RPBE": 10.0, "optB86b-vdW": 9.7}, "800 °C": {"r²SCAN": 11.3, "PBEsol": 10.4, "RPBE": 10.9, "optB86b-vdW": 10.7}}}, "the lowest form, in r²SCAN": {"form": "The guest is on a site of Ti, 0.09 Å from its centre. Empty or shared sites: Si (4.0 Å from the guest), Si (5.1 Å from the guest). An atom of Ti (3.3 Å from the guest) lies off the sites, 2.38 Å from an atom of Si. An atom of Si (4.9 Å from the guest) lies off the sites, 2.31 Å from an atom of Si. An atom of Si (5.7 Å from the guest) lies off the sites, 2.38 Å from an atom of Si.", "guest's nearest atoms' distances, Å": {"C": [2.15, 2.16, 2.16], "Si": [2.71, 2.72, 2.74]}, "guest's Bader charge, e": 1.41, "guest's Bader volume, Å³": 12.9, "guest's moment, μB": 0.02, "relaxation volume, Å³": 16.5, "atoms around the guest (x y z from it, Å)": "C 0.02 1.76 -1.24; C 1.55 -0.92 -1.19; C -1.53 -0.92 -1.21; Si 0.03 -1.87 1.96; Si 1.68 0.86 1.96; Si -1.79 0.68 1.96; Ti 1.55 0.85 -2.47; Ti -1.52 0.84 -2.50; Ti 0.01 -1.80 -2.47; Ti -1.58 2.61 -0.21; Ti 1.58 2.64 -0.11; Ti -1.53 -2.69 -0.09; Ti 3.10 -0.04 -0.10; Ti -3.10 -0.04 -0.14; Ti 1.55 -2.70 -0.08; Ti -0.27 2.66 1.95"}, "the highest saddle, in r²SCAN": {"on a hop in which": "the guest moves 1.21 Å, an atom of Si moves 1.02 Å and an atom of Si moves 1.02 Å", "guest's nearest atoms' distances, Å": {"Si": [2.43, 2.63, 2.63, 3.04, 3.04], "Ti": [2.44, 2.44, 2.99, 2.99, 2.99, 2.99]}, "guest's Bader charge, e": -0.09, "guest's Bader volume, Å³": 18.0, "guest's moment, μB": 0.0, "relaxation volume, Å³": 15.5, "atoms around the guest (x y z from it, Å)": "Si -2.11 1.21 0.00; Ti 0.99 -0.58 -2.16; Ti 0.99 -0.58 2.16; Si 2.62 0.24 0.00; Si 1.09 -2.39 0.00; Ti -0.60 2.09 -2.05; Ti -0.60 2.09 2.05; Ti -2.11 -0.53 -2.05; Ti -2.11 -0.53 2.05; Si 0.98 2.87 0.00; Si -2.00 -2.29 0.00"}, "path": {"about": "Energies here are r²SCAN's with the quicker settings, over form A, which is the lowest with the final ones. These hops can be repeated without end, and each round advances the guest by 2.66 Å along [1 2 0] on average.", "forms": {"A": {"energy, eV": 0.0, "form": "The guest is on a site of Ti, 0.09 Å from its centre. Empty or shared sites: Si (4.0 Å from the guest), Si (5.1 Å from the guest). An atom of Ti (3.3 Å from the guest) lies off the sites, 2.38 Å from an atom of Si. An atom of Si (4.9 Å from the guest) lies off the sites, 2.31 Å from an atom of Si. An atom of Si (5.7 Å from the guest) lies off the sites, 2.38 Å from an atom of Si."}, "B": {"energy, eV": 0.03, "form": "The guest lies off the sites, 0.9 Å from the nearest. Empty or shared sites: Si (0.9 Å from the guest), Si (3.4 Å from the guest). An atom of Si (2.4 Å from the guest) lies off the sites, 2.32 Å from an atom of Si. An atom of Si (4.3 Å from the guest) lies off the sites, 2.38 Å from an atom of Si."}, "C": {"energy, eV": 0.23, "form": "The guest is on a site of Si, 0.39 Å from its centre. Empty or shared sites: Si (3.4 Å from the guest), Si (3.4 Å from the guest). An atom of Si (2.8 Å from the guest) lies off the sites, 2.32 Å from an atom of Si. An atom of Si (2.8 Å from the guest) lies off the sites, 2.32 Å from an atom of Si. An atom of Si (3.9 Å from the guest) lies off the sites, 2.25 Å from an atom of Si."}}, "hops": [{"from": "B", "to": "C", "in which": "an atom of Si moves 1.29 Å, an atom of Si moves 1.09 Å and an atom of Si moves 1.06 Å", "top, eV": 0.22}, {"from": "C", "to": "B", "in which": "an atom of Si moves 1.29 Å, an atom of Si moves 1.09 Å and an atom of Si moves 1.06 Å", "top, eV": 0.22}, {"from": "B", "to": "B", "in which": "the guest moves 1.21 Å, an atom of Si moves 1.02 Å and an atom of Si moves 1.02 Å", "top, eV": 0.18}, {"from": "B", "to": "B", "in which": "an atom of Si moves 1.4 Å, an atom of Si moves 1.4 Å and the guest moves 1.31 Å", "top, eV": 0.1}]}, "notes_on_the_results": {"doubts": ["With the quicker settings r²SCAN also found a structure 0.15 eV under the lowest interstitial, in which the defect has come apart or disordered the host. It isn't counted."]}, "run_times": ["r²SCAN relaxation of the perfect supercell, in our DFT code (192 atoms): 189 s on 16 vCPUs (AMD EPYC).", "r²SCAN single points at the full cutoff, on the fine mesh with a search for lower electronic states, and on the coarse mesh, in our DFT code (192 atoms): 1,131 s on 32 vCPUs (AMD EPYC).", "single points in PBEsol, RPBE, optB86b-vdW, in our DFT code (192 atoms): 349 s on 8 vCPUs (AMD EPYC).", "relaxations of a reference crystal or molecule in each functional, in our DFT code, 10 runs (1 to 12 atoms): 4 to 38 s each on 8 vCPUs (AMD EPYC).", "a search for forms and paths with the learned potential PET-OMat-S 1.0, which only proposes structures, 2 runs (193 atoms): 3,019 to 3,571 s each on 8 vCPUs (AMD EPYC, Intel Xeon).", "a stretch of the search for the lowest path, which is many r²SCAN relaxations and elastic bands, in our DFT code, 2 runs (193 atoms): 2 to 3,239 s each on one H100.", "r²SCAN single points at the full cutoff, on the fine mesh with a search for lower electronic states, and on the coarse mesh, in our DFT code, 8 runs (193 atoms): 37 to 51 s each on one H100.", "single points in PBEsol, RPBE, optB86b-vdW, in our DFT code (193 atoms): 124 s on one H100."]}